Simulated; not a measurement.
{"series": "Crystals of O and W", "what_changes": "the composition, and with it the structure", "about": "These values are gathered from the members' own records, and the series may have further members that aren't given here. A pair of members is compared in the methods that have both. The methods disagree on it if two put it in opposite orders, each by more than any stated margin, and it's otherwise too close to tell if one is within that margin. Signs are counted likewise. A percentage is null where the mean size is within the margin. Agreement between methods doesn't show that they're right.", "quantities": [{"quantity": "the static energy of formation from the elements, in eV an atom", "methods_and_checks": ["Plane-wave PAW DFT, with no Hubbard U or spin–orbit coupling. rev-vdW-DF2 made the structures, and the other functionals are single points on those. Each energy had a search for lower electronic states, and is extrapolated to no smearing. optB88-vdW is close kin to rev-vdW-DF2, so their agreement shows little, and RPBE has no dispersion, which leaves layered and molecular crystals strained or unbound. O is counted from the free molecule. This sort of solid hasn't been checked against measurements here."], "members": [{"member": "WO3 in P-1 (2)", "rev-vdW-DF2": -2.275, "r²SCAN+rVV10": -2.333, "optB88-vdW": -2.379, "RPBE": -2.007}, {"member": "W17O47 in P2/m (10)", "rev-vdW-DF2": -2.272, "r²SCAN+rVV10": -2.321, "optB88-vdW": -2.374, "RPBE": -1.989}, {"member": "W3O8 in Pbam (55)", "rev-vdW-DF2": -2.241, "r²SCAN+rVV10": -2.287, "optB88-vdW": -2.346, "RPBE": -1.937}, {"member": "WO2 in Pnma (62)", "rev-vdW-DF2": -2.081, "r²SCAN+rVV10": -2.149, "optB88-vdW": -2.177, "RPBE": -1.712}], "agreement": {"margin": 0.01, "all methods": {"on_each_member's_sign": {"agree": 4, "disagree": 0}, "on_each_pair's_order": {"agree": 5, "disagree": 0, "too_close_to_tell": 1}}, "r²SCAN+rVV10 against rev-vdW-DF2": {"on_each_member's_sign": {"agree": 4, "disagree": 0}, "on_each_pair's_order": {"agree": 5, "disagree": 0, "too_close_to_tell": 1}, "mean_difference": -0.0553, "mean_absolute_difference_as_percent_of_the_mean_size": 2.5, "mean_absolute_difference_in_changes_between_members_as_percent_of_their_mean_size": 12.2}, "optB88-vdW against rev-vdW-DF2": {"on_each_member's_sign": {"agree": 4, "disagree": 0}, "on_each_pair's_order": {"agree": 5, "disagree": 0, "too_close_to_tell": 1}, "mean_difference": -0.102, "mean_absolute_difference_as_percent_of_the_mean_size": 4.6, "mean_absolute_difference_in_changes_between_members_as_percent_of_their_mean_size": 4.7}, "RPBE against rev-vdW-DF2": {"on_each_member's_sign": {"agree": 4, "disagree": 0}, "on_each_pair's_order": {"agree": 5, "disagree": 0, "too_close_to_tell": 1}, "mean_difference": 0.306, "mean_absolute_difference_as_percent_of_the_mean_size": 13.8, "mean_absolute_difference_in_changes_between_members_as_percent_of_their_mean_size": 52.9}}}]}